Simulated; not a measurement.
{"series": "Single impacts of H on bare Cu(111), along the normal, aimed at point 1 of an evenly scattered sequence", "what_changes": "the impact's energy", "about": "These values are gathered from the members' own records, and the series may have further members that aren't given here. A pair of members is compared in the methods that have both. The methods disagree on it if two put it in opposite orders, each by more than any stated margin, and it's otherwise too close to tell if one is within that margin. Signs are counted likewise. A percentage is null where the mean size is within the margin. Agreement between methods doesn't show that they're right.", "quantities": [{"quantity": "the greatest kinetic energy of any of the slab's atoms, in eV", "methods_and_checks": ["Each value is from one trajectory of a neutral atom into a slab at rest, by Born–Oppenheimer dynamics in VASP in the functional that is named. It hasn't been checked against measurements."], "members": [{"member": "5 eV", "note": "Its own record lists a doubt.", "r²SCAN": 0.17}, {"member": "25 eV", "note": "Its own record lists a doubt.", "r²SCAN": 0.41}]}, {"quantity": "the potential energy at the step with the greatest force on the projectile, in eV", "methods_and_checks": ["Single points in VASP on structures from one r²SCAN trajectory for each member, counted from the slab at rest and the projectile far away. All the methods share those structures, and what an impact leaves is partly chance, so their agreement doesn't make a jump between members a trend. No such energy has been checked against a measurement."], "members": [{"member": "5 eV", "note": "Its own record lists a doubt.", "r²SCAN": 1.61, "r²SCAN+rVV10": 1.57, "PBEsol": 1.51, "RPBE": 2.01}, {"member": "25 eV", "note": "Its own record lists a doubt.", "r²SCAN": 10.06, "r²SCAN+rVV10": 10.03, "PBEsol": 9.95, "RPBE": 10.53}], "agreement": {"margin": 0.2, "all methods": {"on_each_member's_sign": {"agree": 2, "disagree": 0}, "on_each_pair's_order": {"agree": 1, "disagree": 0}}, "r²SCAN+rVV10 against r²SCAN": {"on_each_member's_sign": {"agree": 2, "disagree": 0}, "on_each_pair's_order": {"agree": 1, "disagree": 0}, "mean_difference": -0.035, "mean_absolute_difference_as_percent_of_the_mean_size": 0.6, "mean_absolute_difference_in_changes_between_members_as_percent_of_their_mean_size": 0.1}, "PBEsol against r²SCAN": {"on_each_member's_sign": {"agree": 2, "disagree": 0}, "on_each_pair's_order": {"agree": 1, "disagree": 0}, "mean_difference": -0.105, "mean_absolute_difference_as_percent_of_the_mean_size": 1.8, "mean_absolute_difference_in_changes_between_members_as_percent_of_their_mean_size": 0.1}, "RPBE against r²SCAN": {"on_each_member's_sign": {"agree": 2, "disagree": 0}, "on_each_pair's_order": {"agree": 1, "disagree": 0}, "mean_difference": 0.435, "mean_absolute_difference_as_percent_of_the_mean_size": 7.5, "mean_absolute_difference_in_changes_between_members_as_percent_of_their_mean_size": 0.8}}}]}